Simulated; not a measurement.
{"series": "Pairs of N on a site of O with a defect on a site of O in wurtzite ZnO, at the charge +2", "what_changes": "the partner", "about": "These values are gathered from the members' own records, and the series may have further members that aren't given here. A pair of members is compared in the methods that have both. The methods disagree on it if two put it in opposite orders, each by more than any stated margin, and it's otherwise too close to tell if one is within that margin. Signs are counted likewise. A percentage is null where the mean size is within the margin. Agreement between methods doesn't show that they're right.", "quantities": [{"quantity": "the relaxation volume with the Fermi level tied to the conduction band's edge, in Å³", "methods_and_checks": ["Plane-wave PAW DFT, from supercells' stresses, with each method on its own lattice. Against measurements, and as a share of their mean size, HSE06 missed the volumes of 12 dopants in Si, Ge, GaAs and diamond by 20% on average, the pressure shifts of 16 levels in Si, Ge, GaAs and InP by 19%, and the traceless dipoles of 6 defects in Si and diamond by 26%, with every clear sign right. Most of those levels' shifts are largely the band's own. No other host was checked, and so no oxide or nitride."], "members": [{"member": "N on a site of O", "HSE06": 19.5, "DD-r²SCAN": 17.7, "HSEsol": 17.2}, {"member": "a vacancy of O", "HSE06": 20.4, "DD-r²SCAN": 19.8, "r²SCAN": 17.5}], "agreement": {"margin": 0.7, "all methods": {"on_each_member's_sign": {"agree": 2, "disagree": 0}, "on_each_pair's_order": {"agree": 1, "disagree": 0}}, "DD-r²SCAN against HSE06": {"on_each_member's_sign": {"agree": 2, "disagree": 0}, "on_each_pair's_order": {"agree": 1, "disagree": 0}, "mean_difference": -1.2, "mean_absolute_difference_as_percent_of_the_mean_size": 6.0, "mean_absolute_difference_in_changes_between_members_as_percent_of_their_mean_size": 133.3}}}]}